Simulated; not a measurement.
{"formula": "ScNb3(PO4)6", "space_group": "R3", "property": "band gap", "method": {"name": "HSE06, without phonons or spin–orbit coupling, but for the values that name the coupling", "program": "dft"}, "notes": ["HSE06's band edges were sought on its k-mesh, at points where the ground state's bands lie at or near their edges, and where its own levels pointed to a narrower gap. So a place that symmetry doesn't fix is usually taken from those bands, and is only rough.", "Coordinates of k are in the reciprocal axes of the conventional cell."], "values": {"band_gap_eV": 4.58, "gap_type": "indirect, but nearly direct", "valence_top_at": "Γ", "conduction_bottom_at": "zone-boundary point k = (0, 0, 1.5)", "least_direct_gap_eV": 4.59, "least_direct_gap_at": "near k = (0.29, −0.22, 0.42)", "band_gap_with_spin_orbit_eV": 4.56}, "structure": {"cell": {"a": 8.711, "c": 22.329}, "sites": [["Sc", "3a", 0, 0, 0.001], ["Nb", "3a", 0, 0, 0.2197], ["Nb", "3a", 0, 0, 0.5017], ["Nb", "3a", 0, 0, 0.7189], ["P", "9b", 0.0516, 0.3858, 0.7764], ["P", "9b", 0.0561, 0.6724, 0.2777], ["O", "9b", 0.0254, 0.8317, 0.2695], ["O", "9b", 0.0503, 0.2128, 0.0566], ["O", "9b", 0.0478, 0.2071, 0.7667], ["O", "9b", 0.1462, 0.4761, 0.1217], ["O", "9b", 0.1539, 0.668, 0.2211], ["O", "9b", 0.161, 0.4708, 0.8335], ["O", "9b", 0.1642, 0.7167, 0.6179], ["O", "9b", 0.1806, 0.7161, 0.3321]], "relaxed_in": "r²SCAN", "starting_structure": "a guess, made by putting other elements into another crystal's structure, and relaxing or resizing it with learned potentials"}, "ground_state": {"method": "r²SCAN", "program": "dft", "energy_above_hull_meV_per_atom": 0, "band_gap_eV": 3.49, "magnetic_order": "none"}, "notes_on_the_results": {"notes": ["The gap with spin–orbit coupling is HSE06's, less the 0.02 eV that the coupling takes from the gap in r²SCAN on this structure."], "on_the_method": {"known_error": "In our tests on 35 oxides of early transition metals to which it gave over 4 eV, HSE06's gap was always wider than the measured one, mostly an edge of absorption, by 1.0 eV on average."}}, "run_times": {"this_property": ["HSE06 single point with band energies (34 atoms, 16 k-points, bands at 4 k-points): 74 s on 16 vCPUs (AMD EPYC).", "r²SCAN+SOC single point with band energies (34 atoms, 25 k-points, with a search for the band edges over many further k-points): 94 s on 16 vCPUs (AMD EPYC).", "Together these used 45 vCPU-minutes.", "Of these, the runs added for a study of the band edges with spin–orbit coupling (methods run: r²SCAN+SOC) used 25 vCPU-minutes.", "A calculation may also rest on runs that weren't added for it."]}}